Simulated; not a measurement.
{"material": "Fm-3m LaTe(100) on P-3m1 HfS₂(0001)", "family": "metals on semiconductors and insulators", "design": {"substrate": "HfS2", "film": "LaTe", "fit": 1}, "method": "One abrupt interface between two stoichiometric slabs in vacuum, at 0 K, with the film strained to the substrate. Indices are on the axes of each space group's standard setting. Each crystal was relaxed beforehand in r²SCAN+rVV10 in VASP. The learned potential PET-MAD ranked its faces and endings, and with D3 chose the arrangement, and but for magnetic metals and some other magnets set the film's thinning and inner displacements and each slab's far face, which DFT holds as they are. r²SCAN+rVV10 in our DFT code (PAW, 480 eV, dipole correction) relaxed up to 6 Å on each side of the interface, and the same atoms of each slab alone, for up to three pairs of endings. The values are those of the pair with the highest work of separation less the cost of its two cuts, which is the potential's less what the bare slabs gain in DFT. Band edges are those of the unstrained bulk crystals in HSE06, plus any spin–orbit shift from r²SCAN in VASP, lined up by the atoms' potentials in each slab's middle, and followed to the interface along any field there.", "check_against_measurements": {"summary": "The barriers were compared with published measurements on 249 pairs, whatever face was measured and with a pair's two barriers related by its measured gap, and were 0.45 eV off for electrons and 0.53 for holes (root mean square), with the largest misses on wide gaps. Their differences between two substrates under one metal beat predicting none, though for electrons only narrowly without the gaps of over 5 eV, but those between two metals on one substrate didn't: they were 0.44 eV off against 0.38, though 70% of those measured at 0.2 eV or more had the right sign. The works were compared with those of 62 pairs, mostly from liquid drops on ceramics or glass and then raised by 28% (the median by which the solid metals' calculated surface energies exceed their liquids' measured surface tensions), and were 0.76 J/m² too high on average, most of all on nitrides, SiC and diamond, and their differences were worse than predicting none (1.04 against 0.54 J/m²). The dipole is unchecked. Where two metals' barriers were calculated to differ by 0.65 eV or more, the measured difference was typically a third of that, so a ranking of metals is the calculation's, and may not hold in real contacts. The 25 electron barriers that were calculated at 0.6 eV or less, with 1.5 eV or more for holes, were 0.5 eV too low on average. About a fifth of the library was added after this comparison: most of its magnets, ordered alloys and semimetals, every crystal of over 24 atoms, and those with Pr, Nd or a noble gas. Eleven electron barriers with those metals, seven of them Cr's, were then 0.77 eV off, or 0.43 without Cr on BN, which was 2.2 eV too low. Three more were stopped unfinished.", "properties": {"electron barrier": {"bar": "missed, with an error in a change of substrate of 0.63 eV, against a bar of 0.40 and 1.31 for predicting no change", "least_change_taken_as_resolved": "0.65 eV"}, "hole barrier": {"bar": "missed, with an error in a change of substrate of 0.80 eV, against a bar of 0.40 and 1.71 for predicting no change", "least_change_taken_as_resolved": "0.8 eV"}}, "failed": {"a barrier's change between two metals on one substrate": "an error of 0.44 eV, against a bar of 0.40 and 0.38 for predicting no change", "work of separation": "an error in a change of 1.04 J/m², against a bar of 0.45 and 0.54 for predicting no change"}}, "known_limit": "Against measurements of liquid metals on crystals with a gap, this method's works of separation did worse than predicting no change. They are those of ideal, clean faces, and can be many times the measured ones, above all on diamond, SiC and nitrides.", "warnings": ["Nothing tests how far the two crystals would react in time, or whether this interface could be grown. Other faces, endings or oxygen contents can give very different values."], "caution": "Some of these results are doubtful; see the notes after them.", "substrate": {"formula": "HfS2", "space_group": "P-3m1", "lattice_lengths_A": [3.63, 3.63, 5.885], "face": "(0001)", "cells_in_the_ending": 1, "outer_planes_before_relaxing": "S, Hf at 1.4 Å, S at 2.9 Å", "on_the_relaxed_bare_face": "each element's outermost atom lies at a depth of 0.0 Å for S and 1.4 Å for Hf", "hse06_gap_eV": 1.85, "r2scan_rvv10_gap_without_spin_orbit_coupling_eV": 1.33, "spin_orbit_coupling_included": true, "bare_ionisation_energy_eV": 6.81, "bare_electron_affinity_eV": 4.96}, "film": {"formula": "LaTe", "space_group": "Fm-3m", "lattice_lengths_A": [6.466, 6.466, 6.466], "face": "(100)", "cells_in_the_ending": 1, "outer_planes_before_relaxing": "LaTe, LaTe at 3.2 Å", "on_the_relaxed_bare_face": "each element's outermost atom lies at a depth of 0.0 Å for Te and 0.5 Å for La", "note": "The lattice lengths are the unstrained crystal's, and the bare levels the strained film's.", "bare_work_function_eV": 2.83}, "fit": "5 cells of LaTe(100) on 9 of HfS₂(0001), with [001] along [1-100], in 102.7 Å² and 148 atoms; the film is strained by +1.0% and −2.8% in the plane and +0.5% along its normal", "values": {"electron_barrier_eV": 0.24, "hole_barrier_eV": 1.61, "work_of_separation_J_per_m2": 1.2, "shortest_distance_across_A": 2.82, "interface_dipole_eV": -2.38}, "standard_errors": {"electron_barrier_eV": 0.2, "hole_barrier_eV": 0.2, "interface_dipole_eV": 0.2}, "definitions": {"electron_barrier_eV": "The substrate's conduction edge less the Fermi level.", "hole_barrier_eV": "The Fermi level less the substrate's valence edge.", "work_of_separation_J_per_m2": "The energy to part the interface into two relaxed slabs, with the film still strained.", "shortest_distance_across_A": "The shortest distance between an atom of the substrate and one of the film.", "interface_dipole_eV": "How far joining raises the film's levels against the substrate's, from where a common vacuum level puts them.", "standard_errors": "Rough allowances for tied endings, a field in a slab, charge in r²SCAN's bands or a semimetal's gap on the k-mesh. They aren't statistical, and leave out the method's own error."}, "search": ["the learned potential PET-MAD, with D3's dispersion, relaxed 32 placings, and has a work of separation of 1.25 J/m² for this one", "HfS₂ ends, before relaxing and in one cell of its face, in S, Hf at 1.4 Å, S at 2.9 Å", "LaTe ends, before relaxing and in one cell of its face, in LaTe, LaTe at 3.2 Å"], "other_endings": [], "bonding": "shortest distance across 2.82 Å (La–S, the film's atom first); contacts within 1.17 times their covalent radii and 0.7 Å of both atoms' shortest: La–S 12.7 per nm² at 2.82–3.18 Å", "structure": {"cell_A": [[0.0, 6.287, 0.0], [-16.334, -3.144, 0.0], [0.0, 0.0, 48.0]], "symbols": "S Hf S S Hf S S Hf S S Hf S S Hf S S Hf S S Hf S S Hf S S Hf S S Hf S S Hf S S Hf S S Hf S S Hf S S Hf S S Hf S S Hf S S Hf S S Hf S S Hf S S Hf S S Hf S S Hf S S Hf S S Hf S S Hf S S Hf S S Hf S S Hf S S Hf S S Hf S S Hf S S Hf S S Hf S S Hf S S Hf S La Te La Te La Te La Te La Te La Te La Te La Te La Te La Te La Te La Te La Te La Te La Te La Te La Te La Te La Te La Te", "substrate_atoms": 108, "positions_from_the_learned_potential_A": [[-12.71, 1.04, 7.28], [-14.52, -0.01, 8.72], [-14.52, 2.09, 10.15], [-12.7, 1.05, 13.16], [-14.52, -0.0, 14.6], [-14.52, 2.1, 16.03], [-12.7, 1.05, 19.05], [-14.52, -0.0, 20.48], [-14.52, 2.1, 21.92], [-12.71, 1.07, 24.88], [-14.5, -0.01, 26.28], [-14.57, 2.08, 27.83], [-9.08, 1.04, 7.28], [-10.89, -0.01, 8.72], [-10.89, 2.09, 10.15], [-9.07, 1.05, 13.16], [-10.89, -0.0, 14.6], [-10.89, 2.1, 16.03], [-9.07, 1.05, 19.05], [-10.89, -0.0, 20.48], [-10.89, 2.1, 21.92], [-9.08, 1.06, 24.81], [-10.86, 0.04, 26.24], [-10.89, 2.12, 27.74], [-10.89, 4.18, 7.28], [-12.71, 3.13, 8.72], [-12.71, -1.06, 10.15], [-10.89, -2.1, 13.16], [-12.7, 3.14, 14.6], [-12.7, -1.05, 16.03], [-10.89, -2.1, 19.05], [-12.7, 3.14, 20.48], [-12.7, -1.05, 21.92], [-10.91, -2.07, 24.86], [-12.72, 3.18, 26.28], [-12.63, -1.02, 27.86], [-5.45, 1.04, 7.28], [-7.27, -0.01, 8.72], [-7.26, 2.09, 10.15], [-5.44, 1.05, 13.16], [-7.26, -0.0, 14.6], [-7.26, 2.1, 16.03], [-5.44, 1.05, 19.05], [-7.26, -0.0, 20.48], [-7.26, 2.1, 21.92], [-5.43, 1.06, 24.8], [-7.25, -0.01, 26.18], [-7.25, 2.07, 27.7], [-7.26, 4.18, 7.28], [-9.08, 3.13, 8.72], [-9.08, -1.06, 10.15], [-7.26, 4.19, 13.16], [-9.07, 3.14, 14.6], [-9.07, -1.05, 16.03], [-7.26, 4.19, 19.05], [-9.07, 3.14, 20.48], [-9.07, -1.05, 21.92], [-7.26, 4.18, 24.79], [-9.07, 3.16, 26.21], [-9.02, -1.03, 27.81], [-1.82, 1.04, 7.28], [-3.64, -0.01, 8.72], [-3.63, 2.09, 10.15], [-1.81, 1.05, 13.16], [-3.63, -0.0, 14.6], [-3.63, 2.1, 16.03], [-1.81, 1.05, 19.05], [-3.63, -0.0, 20.48], [-3.63, 2.1, 21.92], [-1.8, 1.07, 24.87], [-3.64, 0.03, 26.23], [-3.63, 2.12, 27.72], [-3.63, 4.18, 7.28], [-5.45, 3.13, 8.72], [-5.45, 5.23, 10.15], [-3.63, 4.19, 13.16], [-5.44, 3.14, 14.6], [-5.44, 5.24, 16.03], [-3.63, 4.19, 19.05], [-5.44, 3.14, 20.48], [-5.44, 5.24, 21.92], [-3.6, 4.21, 24.85], [-5.45, 3.16, 26.2], [-5.48, -1.03, 27.81], [-14.52, -2.1, 7.28], [-0.01, 6.27, 8.72], [-0.0, 2.09, 10.15], [-14.52, -2.1, 13.16], [0.0, 0.0, 14.6], [-16.33, -1.05, 16.03], [-14.52, -2.1, 19.05], [0.0, 0.0, 20.48], [-16.33, -1.05, 21.92], [-14.53, -2.1, 24.87], [-0.01, 6.27, 26.27], [-16.29, -1.07, 27.81], [-0.0, 4.18, 7.28], [-1.82, 3.13, 8.72], [-1.82, 5.23, 10.15], [-0.0, 4.19, 13.16], [-1.81, 3.14, 14.6], [-1.81, 5.24, 16.03], [-0.0, 4.19, 19.05], [-1.81, 3.14, 20.48], [-1.81, 5.24, 21.92], [-16.31, 1.04, 24.87], [-1.79, 3.17, 26.26], [-1.88, 5.26, 27.84], [-3.96, 0.55, 40.28], [-3.96, 3.69, 40.72], [-3.96, 3.68, 37.37], [-3.96, 0.54, 37.2], [-3.95, 0.54, 34.07], [-3.95, 3.69, 33.94], [-3.91, 3.87, 29.9], [-3.94, 0.67, 30.9], [-10.49, 0.55, 40.28], [-10.49, 3.69, 40.72], [-10.49, 3.68, 37.37], [-10.49, 0.54, 37.2], [-10.49, 0.54, 34.07], [-10.48, 3.69, 33.94], [-10.54, 3.87, 29.91], [-10.49, 0.67, 30.9], [-7.22, 3.69, 40.28], [-7.22, 0.54, 40.72], [-7.22, 0.54, 37.37], [-7.22, 3.68, 37.2], [-7.22, 3.68, 34.06], [-7.22, 0.53, 33.94], [-7.23, 0.36, 29.98], [-7.22, 3.57, 30.88], [-0.69, 3.69, 40.28], [-0.69, 0.54, 40.72], [-0.69, 0.54, 37.37], [-0.69, 3.68, 37.2], [-0.68, 3.67, 34.09], [-0.69, 0.53, 33.93], [-0.64, 0.44, 30.08], [-0.69, 3.61, 30.93], [-13.76, -2.6, 40.28], [-13.76, 0.54, 40.72], [-13.76, 0.54, 37.37], [-13.76, -2.6, 37.2], [-13.76, -2.61, 34.1], [-13.75, 0.53, 33.92], [-13.79, 0.47, 30.11], [-13.74, 3.64, 30.94]], "relaxed_positions_A": [[-12.71, 1.04, 7.28], [-14.52, -0.01, 8.72], [-14.52, 2.09, 10.15], [-12.7, 1.05, 13.16], [-14.52, 0.0, 14.6], [-14.52, 2.1, 16.03], [-12.7, 1.05, 19.05], [-14.52, 0.0, 20.48], [-14.52, 2.1, 21.92], [-12.72, 1.05, 24.9], [-14.49, -0.05, 26.33], [-14.54, 2.06, 27.86], [-9.08, 1.04, 7.28], [-10.89, -0.01, 8.72], [-10.89, 2.09, 10.15], [-9.07, 1.05, 13.16], [-10.89, 0.0, 14.6], [-10.89, 2.1, 16.03], [-9.07, 1.05, 19.05], [-10.89, 0.0, 20.48], [-10.89, 2.1, 21.92], [-9.06, 1.04, 24.82], [-10.87, 0.03, 26.25], [-10.87, 2.06, 27.77], [-10.89, 4.18, 7.28], [-12.71, 3.13, 8.72], [-12.71, -1.06, 10.15], [-10.89, -2.1, 13.16], [-12.7, 3.14, 14.6], [-12.7, -1.05, 16.03], [-10.89, -2.1, 19.05], [-12.7, 3.14, 20.48], [-12.7, -1.05, 21.92], [-10.91, -2.1, 24.9], [-12.71, 3.16, 26.35], [-12.63, -1.04, 27.9], [-5.45, 1.04, 7.28], [-7.27, -0.01, 8.72], [-7.26, 2.09, 10.15], [-5.44, 1.05, 13.16], [-7.26, 0.0, 14.6], [-7.26, 2.1, 16.03], [-5.44, 1.05, 19.05], [-7.26, 0.0, 20.48], [-7.26, 2.1, 21.92], [-5.44, 1.04, 24.82], [-7.25, -0.05, 26.2], [-7.25, 2.07, 27.72], [-7.26, 4.18, 7.28], [-9.08, 3.13, 8.72], [-9.08, -1.06, 10.15], [-7.26, 4.19, 13.16], [-9.07, 3.14, 14.6], [-9.07, -1.05, 16.03], [-7.26, 4.19, 19.05], [-9.07, 3.14, 20.48], [-9.07, -1.05, 21.92], [-7.25, 4.15, 24.81], [-9.06, 3.14, 26.26], [-9.02, -1.03, 27.83], [-1.82, 1.04, 7.28], [-3.64, -0.01, 8.72], [-3.63, 2.09, 10.15], [-1.81, 1.05, 13.16], [-3.63, 0.0, 14.6], [-3.63, 2.1, 16.03], [-1.81, 1.05, 19.05], [-3.63, 0.0, 20.48], [-3.63, 2.1, 21.92], [-1.78, 1.05, 24.89], [-3.64, 0.03, 26.25], [-3.64, 2.05, 27.76], [-3.63, 4.18, 7.28], [-5.45, 3.13, 8.72], [-5.45, 5.23, 10.15], [-3.63, 4.19, 13.16], [-5.44, 3.14, 14.6], [-5.44, 5.24, 16.03], [-3.63, 4.19, 19.05], [-5.44, 3.14, 20.48], [-5.44, 5.24, 21.92], [-3.6, 4.19, 24.89], [-5.44, 3.14, 26.26], [-5.48, -1.03, 27.83], [-14.52, -2.1, 7.28], [-0.01, 6.27, 8.72], [-0.0, 2.09, 10.15], [-14.52, -2.1, 13.16], [0.0, 0.0, 14.6], [-16.33, -1.05, 16.03], [-14.52, -2.1, 19.05], [0.0, 0.0, 20.48], [-16.33, -1.05, 21.92], [-14.53, -2.14, 24.91], [-0.01, 6.23, 26.32], [-16.31, -1.09, 27.84], [-0.0, 4.18, 7.28], [-1.82, 3.13, 8.72], [-1.82, 5.23, 10.15], [0.0, 4.19, 13.16], [-1.81, 3.14, 14.6], [-1.81, 5.24, 16.03], [0.0, 4.19, 19.05], [-1.81, 3.14, 20.48], [-1.81, 5.24, 21.92], [-16.3, 1.0, 24.9], [-1.8, 3.15, 26.33], [-1.87, 5.24, 27.89], [-3.96, 0.57, 40.34], [-3.96, 3.72, 40.77], [-3.96, 3.71, 37.43], [-3.96, 0.57, 37.25], [-3.96, 0.57, 34.12], [-3.95, 3.72, 33.98], [-3.86, 3.9, 29.87], [-3.97, 0.7, 30.94], [-10.49, 0.57, 40.34], [-10.49, 3.72, 40.77], [-10.49, 3.71, 37.43], [-10.49, 0.57, 37.25], [-10.48, 0.57, 34.12], [-10.49, 3.72, 33.97], [-10.6, 3.9, 29.89], [-10.47, 0.7, 30.94], [-7.22, 3.72, 40.34], [-7.22, 0.57, 40.77], [-7.22, 0.57, 37.43], [-7.22, 3.71, 37.25], [-7.22, 3.7, 34.09], [-7.22, 0.55, 33.96], [-7.22, 0.4, 30.02], [-7.23, 3.6, 30.9], [-0.69, 3.72, 40.34], [-0.69, 0.57, 40.77], [-0.69, 0.57, 37.43], [-0.69, 3.71, 37.25], [-0.69, 3.7, 34.13], [-0.69, 0.56, 33.93], [-0.69, 0.51, 30.16], [-0.66, 3.67, 30.96], [-13.76, -2.57, 40.34], [-13.76, 0.57, 40.77], [-13.76, 0.57, 37.43], [-13.76, -2.58, 37.25], [-13.75, -2.58, 34.14], [-13.76, 0.56, 33.93], [-13.74, 0.53, 30.17], [-13.79, 3.69, 30.97]], "largest_force_eV_per_A": 0.019}, "notes_on_the_results": {"warnings": ["The Fermi level has reached r²SCAN's own conduction band, whose carriers hold it back, so the barriers are less sure. The edges are read just behind the relaxed atoms."]}, "run_times": ["structure search with the learned potential PET-MAD and D3 (148 atoms): 122 s on 16 vCPUs (Intel Xeon).", "r²SCAN+rVV10 potentials and edges of a bulk crystal in our DFT code (3 atoms): 5 s on 16 vCPUs (AMD EPYC).", "HSE06 band edges of a bulk crystal in our DFT code (3 atoms): 8 s on 16 vCPUs (AMD EPYC).", "r²SCAN+rVV10 relaxation of a slab in our DFT code, 3 runs (40 to 148 atoms): 34 to 1,087 s each on 16 vCPUs (AMD EPYC, Intel Xeon).", "r²SCAN+rVV10 single point of a slab in our DFT code, 3 runs (40 to 148 atoms): 58 to 1,061 s each on 16 vCPUs (AMD EPYC, Intel Xeon)."]}